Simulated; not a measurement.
{"film": "amorphous InGaZnO₄ of low density (5.24 g/cm³)", "defect": "an added H₂ molecule", "series": "H₂ molecules in amorphous InGaZnO₄ of low density (5.24 g/cm³), from site to site", "method": "Plane-wave PAW DFT in our DFT code, at the one k-point (¼, ¼, ¼) and at the film's own fixed lattice. r²SCAN found the structures, with the middle of a smooth cutoff at 330 eV in the searches and then at 540 eV. HSE06, DD-PBE0 and HISS are single points at those structures, at 510 eV. DD-PBE0 has 1/ε∞ = 0.307 of exact exchange, by the film's calculated ε∞, and HISS is a double range-separated hybrid. An even number of electrons was relaxed without spin, and then tested for a lower magnetic state in r²SCAN, but in the hybrids only at saddles with a narrow gap. \"HSE06, relaxed\" is no single point, but has each structure converged again in HSE06. At each charge DFT relaxed starting structures about the site, and for a full shell that stayed there a learned potential proposed more. The lowest form at the site was taken, which needn't be the lowest in the cell. Where hops were searched, it then settled, step by step, into any lower minimum that it reaches with its electrons kept, either over less than 0.2 eV or, if that minimum is no hop away, by a way no higher than its lowest hop. Values are for the settled form unless they say otherwise. Only intact H₂ was searched, and a split pair may lie lower. Its turning is treated as a harmonic vibration, which is crude in a wide void. A hop moves an O or H by over 1.5 Å to another site, or changes what an H is bonded to. It keeps any trapped electrons at every minimum and saddle on its way, and in r²SCAN has a barrier back of at least 0.15 eV. Its barrier is r²SCAN's highest saddle over the start, with no zero-point energy or correction for images. Where it has several, those within 0.1 eV of that one were tested too, and some lower ones, as where its prefactor is large. Its rate adds the waiting time over any of them that lengthens the wait by a quarter or more in some method. An untested one may still be the slowest. A rate is along that one way, and counts no time in any minimum but the start. A hop's end may fall further. A single hop may be undone, so these aren't the activation energies of diffusion. Climbing-image nudged elastic bands (NEBs) ran towards the likeliest neighbouring minima. A saddle was sought at each hump, and any that converged was relaxed down both sides, until saddles, or NEBs with no hump, joined the two ends, or a few rounds had run. The lowest hops found are given, with each sort of end in turn. Rates are from harmonic transition-state theory with quantum modes and no thermal expansion, times Skodje and Truhlar's tunnelling factor for a parabolic barrier. A prefactor is one saddle's rate divided by exp(−barrier/kT), so it includes the zero-point energy, which the barrier leaves out. Every method's rate has r²SCAN's prefactor, in which any other mode within 15 cm⁻¹ of zero counts as 15. The modes are the whole cell's, at the lower cutoff. Structures and charges are r²SCAN's. In, Ga and Zn count as bonded to O within 2.65, 2.35 and 2.5 Å, and to H within 2.45, 2.2 and 2.25. A bond to O is broken or made if it passes that by 0.15 Å on both sides. Coordinates are in Å from the O, the vacant site, the H or the middle of two H.", "film's_making": "The film is modelled by 8 cubic, periodic and stoichiometric cells of 168 atoms, with no surface and no hydrogen of their own. A learned potential cooled each from a melt, at 10 K/ps from 1,900 to 700 K, in a swollen box that it then released, which left it less dense, with wider voids. r²SCAN relaxed the cells to zero pressure, though a cube keeps a shear stress of about 1 GPa, and aged them: it put a vacancy (neutral, and +2) or a proton at each O, or a hydride beside each metal atom, relaxed, undid that and relaxed again, and kept any form that was over 0.04 eV lower with no O–O or metal–metal bond. A wider search can still find lower ones. A sputtered or ALD film isn't made so, and its structure may differ.", "known_errors": "At 34 sites r²SCAN's search was repeated with twice the effort and another seed. Of their 50 lowest barriers, 37 stayed within 0.05 eV. The rest moved by a median of 24%, and three several-fold, mostly as the defect began in another form. At the full cutoff and with opposite finite differences, 12 hops' r²SCAN prefactors moved by 0.08 of a decade (root mean square; 20%), but the harmonic approximation itself wasn't tested. Converged again in cells eight times as large, in r²SCAN at the lower cutoff, 61 barriers moved by 0.10 eV (root mean square; 12% of their mean), and most where the defect rearranges the film widely. Nine more had saddles whose filled level lay over r²SCAN's conduction edge or within 0.3 eV of it, and at least four of those ionised. Even with their electrons kept at the defect, the nine fell by 25% on average (17% in HSE06 at those structures), and two by over 75%. At the same structures, 31 r²SCAN barriers differed in VASP by 0.05 eV (root mean square; 6%). Against the RPA at the same structures, 36 barriers of defects with H were on average 12% lower in r²SCAN, and 7 to 8% in HSE06 and DD-PBE0, while HISS's scattered by 12%. For 24 of bare vacancies, the root mean square difference was 5% in HSE06 and DD-PBE0, 10% in r²SCAN and 14% in HISS.", "lab_check": "We found no measured barrier or rate that is known to be this defect's, so these values are unchecked. Models of films' anneals and transistors' drift that were built on like calculations have missed their tests against measurements.", "cell": {"atoms": "In24 Ga24 Zn24 O96", "side_Å": 13.11, "film's_density_g/cm³": 5.24}, "site": "cell 2, site 76, an O that was chosen beside its cell's widest void", "charges": [{"charge": "0", "start": {"hydrogen_is": "H₂", "hydrogen": [{"nearest_O_Å": 2.89, "other_H_Å": 0.75, "Bader_charge_e": -0.02}, {"nearest_O_Å": 2.615, "other_H_Å": 0.75, "Bader_charge_e": 0.02}]}, "search": "66 relaxations at neighbouring places, 54 NEBs and 63 saddles", "ionising": "It can give electrons to the conduction band, as it becomes two hydroxyls. In r²SCAN the lowest such way found has its top 1.77 eV over the start. That is only an upper bound, and has no rate, since the band lies well over its true edge at this k-point.", "hops": [{"hop": "from H₂ to one H on metal and a hydroxyl", "saddles_on_the_way": 1, "H_moves_Å": [3.02, 2.03], "film's_change": {"furthest_move": "O by 0.76 Å", "move_over_0.5_Å": "2 O", "bonds_broken": "1 In–O", "bonds_made": "1 In–O"}, "saddle": {"its_unstable_mode_moves_most": "H", "hydrogen": [{"nearest_O_Å": 1.316, "next_O_Å": 2.47, "between_those_O_Å": 2.7, "nearest_O's_metals": "In at 2.04 Å (5 O), Ga at 2.05 Å (5 O), Zn at 2.11 Å (4 O)", "its_metals": "In at 2.32 Å (4 O)", "other_H_Å": 0.939, "Bader_charge_e": 0.36}, {"nearest_O_Å": 2.254, "its_metals": "In at 2.04 Å (4 O)", "other_H_Å": 0.939, "Bader_charge_e": -0.37}], "atoms_within_3.5_Å_of_the_moving_H_xyz": "H 0.00 0.00 0.00; H 0.38 -0.86 -0.01; O -0.44 1.24 0.01; In 0.17 -1.19 1.99; O 1.13 0.61 2.11; In 0.12 1.96 -1.82; Ga 0.80 2.25 1.29; O -1.67 -1.94 1.16; Zn -2.07 2.11 1.01; O -3.09 0.55 0.57; O -0.72 -2.00 -2.47; O -1.92 0.78 -2.55; O 1.28 3.12 -0.34; Ga -3.17 0.31 -1.22; In -1.74 -2.90 -0.83", "imaginary_wavenumber_cm⁻¹": 796}, "end": {"hydrogen_is": "one H on metal and a hydroxyl", "hydrogen": [{"nearest_O_Å": 0.969, "next_O_Å": 2.5, "between_those_O_Å": 2.68, "nearest_O's_metals": "In at 2.07 Å (5 O), Ga at 2.08 Å (5 O), Zn at 2.38 Å (4 O)", "other_H_Å": 1.903, "Bader_charge_e": 0.57}, {"nearest_O_Å": 2.466, "its_metals": "In at 1.99 Å (4 O), In at 2.05 Å (5 O)", "other_H_Å": 1.903, "Bader_charge_e": -0.47}]}, "end_over_the_start_eV": {"r²SCAN": 0.19, "HSE06": 0.1, "DD-PBE0": 0.06, "HISS": 0.05}, "barrier_eV": {"r²SCAN": 0.55, "HSE06": 0.55, "DD-PBE0": 0.53, "HISS": 0.53, "HSE06, relaxed": 0.55}, "barrier's_range_across_methods": {"eV": 0.02, "percent_of_their_mean": 4}, "zero-point_change_eV": 0.04, "rates": {"100 °C": {"prefactor_THz": 0.62, "log10_of_the_rate_per_second": {"r²SCAN": 4.3, "HSE06": 4.4, "DD-PBE0": 4.6, "HISS": 4.6, "HSE06, relaxed": 4.3}, "range_in_decades": 0.3, "H's_rate_over_D's": 2.2}, "250 °C": {"prefactor_THz": 0.4, "log10_of_the_rate_per_second": {"r²SCAN": 6.3, "HSE06": 6.3, "DD-PBE0": 6.5, "HISS": 6.5, "HSE06, relaxed": 6.3}, "range_in_decades": 0.2, "H's_rate_over_D's": 2.1}, "400 °C": {"prefactor_THz": 0.29, "log10_of_the_rate_per_second": {"r²SCAN": 7.3, "HSE06": 7.4, "DD-PBE0": 7.5, "HISS": 7.5, "HSE06, relaxed": 7.3}, "range_in_decades": 0.2, "H's_rate_over_D's": 2.0}}, "notes": ["At the end, relaxing in HSE06 led to another structure, with a move of 0.5 Å, so that has no value."]}, {"hop": "from H₂ to one H on metal and a hydroxyl", "saddles_on_the_way": 2, "H_moves_Å": [3.21, 3.56], "film's_change": {"furthest_move": "O by 1.18 Å", "move_over_0.5_Å": "2 O and 2 Zn", "bonds_broken": "2 Zn–O", "bonds_made": "1 Zn–O"}, "saddle": {"its_unstable_mode_moves_most": "H", "hydrogen": [{"nearest_O_Å": 1.228, "next_O_Å": 2.5, "between_those_O_Å": 2.77, "nearest_O's_metals": "Ga at 1.83 Å (4 O), In at 2.16 Å (5 O), Zn at 2.23 Å (4 O)", "other_H_Å": 0.994, "Bader_charge_e": 0.42}, {"nearest_O_Å": 2.22, "its_metals": "In at 1.97 Å (4 O)", "other_H_Å": 0.994, "Bader_charge_e": -0.4}], "atoms_within_3.5_Å_of_the_moving_H_xyz": "H 0.00 0.00 0.00; H -0.39 -0.89 0.20; O 0.56 1.08 -0.18; In -0.60 -1.57 -1.64; Ga 0.92 1.62 1.54; O -1.29 0.36 -2.11; Zn 2.03 0.51 -1.75; O 1.68 -1.32 -1.87; In -0.26 2.20 -1.84; O 1.30 0.31 2.76; Zn 1.72 -1.49 2.50", "imaginary_wavenumber_cm⁻¹": 731}, "end": {"hydrogen_is": "one H on metal and a hydroxyl", "hydrogen": [{"nearest_O_Å": 0.968, "next_O_Å": 2.12, "between_those_O_Å": 2.64, "nearest_O's_metals": "Ga at 1.83 Å (4 O), In at 2.13 Å (5 O)", "other_H_Å": 2.2, "Bader_charge_e": 0.61}, {"nearest_O_Å": 2.735, "its_metals": "Zn at 1.68 Å (3 O), In at 2.10 Å (4 O)", "other_H_Å": 2.2, "Bader_charge_e": -0.47}]}, "end_over_the_start_eV": {"r²SCAN": 0.28, "HSE06": 0.17, "DD-PBE0": 0.11, "HISS": 0.07, "HSE06, relaxed": 0.17}, "barrier_eV": {"r²SCAN": 0.65, "HSE06": 0.67, "DD-PBE0": 0.67, "HISS": 0.71, "HSE06, relaxed": 0.67}, "barrier's_range_across_methods": {"eV": 0.06, "percent_of_their_mean": 9}, "zero-point_change_eV": 0.02, "other_saddles_that_slow_it": [{"over_r²SCAN's_highest_eV": {"r²SCAN": -0.06, "HSE06": -0.18, "DD-PBE0": -0.22, "HISS": -0.29}, "imaginary_wavenumber_cm⁻¹": 48, "zero-point_change_eV": 0.13, "prefactor_THz": {"100 °C": 0.025, "250 °C": 0.04, "400 °C": 0.046}}], "rates": {"100 °C": {"prefactor_THz": 0.37, "log10_of_the_rate_per_second": {"r²SCAN": 2.3, "HSE06": 2.5, "DD-PBE0": 2.5, "HISS": 2.0, "HSE06, relaxed": 2.4}, "range_in_decades": 0.5, "H's_rate_over_D's": 1.3}, "250 °C": {"prefactor_THz": 0.22, "log10_of_the_rate_per_second": {"r²SCAN": 4.7, "HSE06": 4.9, "DD-PBE0": 4.9, "HISS": 4.5, "HSE06, relaxed": 4.8}, "range_in_decades": 0.4, "H's_rate_over_D's": 1.5}, "400 °C": {"prefactor_THz": 0.16, "log10_of_the_rate_per_second": {"r²SCAN": 6.0, "HSE06": 6.1, "DD-PBE0": 6.2, "HISS": 5.9, "HSE06, relaxed": 6.1}, "range_in_decades": 0.3, "H's_rate_over_D's": 1.5}}, "notes": ["Its rates, and H's over D's (in r²SCAN), count the other saddle given too, while the barrier and the prefactor beside them are those of r²SCAN's highest alone. A height over it is from single points at both saddles, as the search left them, with spin tested only at a narrow gap. Relaxed HSE06 takes HSE06's."]}, {"hop": "from H₂ to one H on metal and a hydroxyl", "saddles_on_the_way": 1, "H_moves_Å": [0.85, 2.59], "film's_change": {"furthest_move": "In by 0.88 Å", "move_over_0.5_Å": "1 In", "bonds_broken": "1 In–O and 1 Zn–O", "bonds_made": "1 Zn–O"}, "saddle": {"its_unstable_mode_moves_most": "H", "hydrogen": [{"nearest_O_Å": 2.201, "its_metals": "In at 2.07 Å (5 O)", "other_H_Å": 0.978, "Bader_charge_e": -0.37}, {"nearest_O_Å": 1.29, "next_O_Å": 2.94, "between_those_O_Å": 3.05, "nearest_O's_metals": "Zn at 1.90 Å (4 O), Zn at 1.99 Å (4 O), In at 2.22 Å (5 O)", "other_H_Å": 0.978, "Bader_charge_e": 0.38}], "atoms_within_3.5_Å_of_the_moving_H_xyz": "H 0.00 0.00 0.00; H -0.63 0.74 -0.10; O 1.06 -0.64 -0.35; In 0.77 1.21 -1.55; Zn 0.93 -1.86 -1.91; Zn 2.52 -1.32 0.66; O 0.32 -1.61 2.44; O -1.02 -2.10 -2.12; O 1.44 -0.19 -3.05; O -1.91 -2.49 1.25; Ga -1.90 -2.84 -0.62; O -1.78 0.67 2.93", "imaginary_wavenumber_cm⁻¹": 1259}, "end": {"hydrogen_is": "one H on metal and a hydroxyl", "hydrogen": [{"nearest_O_Å": 2.704, "its_metals": "In at 1.73 Å (4 O)", "other_H_Å": 2.381, "Bader_charge_e": -0.34}, {"nearest_O_Å": 0.974, "next_O_Å": 2.07, "between_those_O_Å": 2.86, "nearest_O's_metals": "Zn at 1.93 Å (4 O), Zn at 2.04 Å (4 O), In at 2.46 Å (4 O)", "other_H_Å": 2.381, "Bader_charge_e": 0.6}]}, "end_over_the_start_eV": {"r²SCAN": -0.31, "HSE06": -0.42, "DD-PBE0": -0.46, "HISS": -0.48, "HSE06, relaxed": -0.43}, "barrier_eV": {"r²SCAN": 0.73, "HSE06": 0.76, "DD-PBE0": 0.77, "HISS": 0.84, "HSE06, relaxed": 0.77}, "barrier's_range_across_methods": {"eV": 0.1, "percent_of_their_mean": 13}, "zero-point_change_eV": -0.01, "rates": {"100 °C": {"prefactor_THz": 3.9, "log10_of_the_rate_per_second": {"r²SCAN": 2.7, "HSE06": 2.3, "DD-PBE0": 2.1, "HISS": 1.3, "HSE06, relaxed": 2.2}, "range_in_decades": 1.4, "H's_rate_over_D's": 4.7}, "250 °C": {"prefactor_THz": 1.2, "log10_of_the_rate_per_second": {"r²SCAN": 5.0, "HSE06": 4.7, "DD-PBE0": 4.6, "HISS": 4.0, "HSE06, relaxed": 4.7}, "range_in_decades": 1.0, "H's_rate_over_D's": 2.9}, "400 °C": {"prefactor_THz": 0.67, "log10_of_the_rate_per_second": {"r²SCAN": 6.3, "HSE06": 6.1, "DD-PBE0": 6.0, "HISS": 5.6, "HSE06, relaxed": 6.1}, "range_in_decades": 0.8, "H's_rate_over_D's": 2.4}}}], "notes": ["It also shifts to and from a neighbouring place, over less than 0.2 eV and with too low a barrier back to count as a hop."]}], "note_on_the_runs": "A run of rough relaxations has up to four, with the time of all and the steps of the longest.", "run_times": ["rough r²SCAN relaxations of a search, in our DFT code, 18 runs (170 atoms): 108 to 733 s each on 8 vCPUs (AMD EPYC).", "rough r²SCAN bands, with their saddles and descents, in our DFT code, 54 runs (170 atoms): 197 to 2,923 s each on 8 vCPUs (AMD EPYC, Intel Xeon).", "r²SCAN saddle search and single point, in our DFT code, 4 runs (170 atoms): 304 to 587 s each on 8 vCPUs (AMD EPYC).", "single points in HSE06, DD-PBE0, HISS, with the search for lower states, in our DFT code, 6 runs (170 atoms): 42 to 51 s each on one H200.", "HSE06 saddle search and single point, in our DFT code, 3 runs (170 atoms): 30 to 32 s each on one H200.", "r²SCAN relaxation and single point, in our DFT code, 3 runs (170 atoms): 224 to 386 s each on 8 vCPUs (AMD EPYC).", "HSE06 relaxation and single point, in our DFT code, 3 runs (170 atoms): 22 to 39 s each on one H200.", "the whole cell's rough r²SCAN force constants, by finite differences, in our DFT code, 4 runs (170 atoms): 182 to 240 s each on one H200.", "the whole cell's rough r²SCAN force constants, by finite differences, in our DFT code (170 atoms): 197 s on one H100.", "single points in r²SCAN, HSE06, DD-PBE0, HISS, with the search for lower states, in our DFT code, 2 runs (170 atoms): 42 to 48 s each on one H100."]}